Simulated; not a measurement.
{"formula": "Ag2CmO4", "space_group": "C2/c", "property": "magnetic ground state among collinear orders", "method": {"name": "r²SCAN", "program": "dft", "known_error": "On compounds of Ce, Yb and the actinides in our tests, it told rightly whether a magnet has a net moment or is an antiferromagnet in 29 of 41, and gave moments to 30 of 43 that have no magnetic order."}, "notes": ["The moments are spins alone, and a site's is that within a sphere whose radius is about 0.4 of its atom's shortest bond.", "A label such as Ag1 counts that element's sites, in the structure's order.", "The values with spin–orbit coupling rest on a further run, with no atom moved and the spins started along c. All the others leave it out.", "Nearly all the compounds of Cm from which the hull is built are copies of like elements' compounds, so a missing competing phase is likelier than usual."], "caution": "Some of these results are doubtful; see the notes after them.", "values": {"magnetic_order": "ferrimagnetic", "kind_of_order_is_decided_in_this_method": true, "net_moment_μB_per_formula_unit": 6.0, "magnetisation_T": 0.76, "site_moments_μB": {"Ag1": -0.37, "Cm": 6.46, "O1": -0.13, "O2": -0.13}, "with_spin_orbit": {"sizes_of_spin_moments_μB": {"Ag": {"from": 0.01, "to": 0.36}, "Cm": 6.25}, "net_spin_moment_μB_per_formula_unit": 5.84}, "without_it_on_the_same_k_points": {"sizes_of_spin_moments_μB": {"Ag": {"from": 0.01, "to": 0.37}, "Cm": 6.46}, "net_spin_moment_μB_per_formula_unit": 6.0}, "list_of_orders": [{"order": "the ground state's order (spins opposed in none of the Ag1–Ag1 pairs at 2.98 Å, all of the Ag1–Cm pairs at 3.55 Å and none of the Cm–Cm pairs at 3.97 Å)", "energy_meV_per_magnetic_atom": 0}, {"order": "spins opposed in half of the Ag1–Ag1 pairs at 2.98 Å, 3/4 of the Ag1–Cm pairs at 3.55 Å and none of the Cm–Cm pairs at 3.97 Å", "energy_meV_per_magnetic_atom": 5.4}, {"order": "spins opposed in all of the Ag1–Ag1 pairs at 2.98 Å, half of the Ag1–Cm pairs at 3.55 Å and all of the Cm–Cm pairs at 3.97 Å", "energy_meV_per_magnetic_atom": 9.6}]}, "structure": {"cell": {"a": 8.312, "b": 10.204, "c": 5.966, "beta": 133.21}, "sites": [["Ag", "4a", 0, 0, 0], ["Ag", "4c", 0.25, 0.25, 0], ["Cm", "4e", 0, 0.3754, 0.25], ["O", "8f", 0.1653, 0.1831, 0.2235], ["O", "8f", 0.1913, 0.4277, 0.0831]], "relaxed_in": "r²SCAN", "starting_structure": "a guess, made by putting other elements into another crystal's structure, with its cell estimated from like compounds, by learned potentials and a fit to DFT's volumes"}, "ground_state": {"method": "r²SCAN", "program": "dft", "energy_above_hull_meV_per_atom": 0}, "notes_on_the_results": {"notes": ["By their coarse meshes of k-points, the list's energies can be several meV off.", "This is the lowest state found from 11 collinear starts. The list's distances and energies, per Cm, are from rougher runs with fewer k-points, on the structure relaxed from parallel spins. Some spins of a parallel start turned over by themselves, so there is no relaxed parallel state to compare with. The list leaves out further states, from +11.9 up.", "By our own fit to the orders' energies, the couplings compete. So a non-collinear order, which this search leaves out, may be lower.", "Without a U, the gap in r²SCAN of a compound with moments on an open d shell can be several times too narrow."]}}